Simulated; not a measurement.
{"formula": "ScPt3Ge2", "space_group": "C2/m", "property": "plasma frequency and Fermi velocity", "method": {"name": "r²SCAN", "program": "The DFT code and BoltzTraP2 26.3.1", "known_error": "In our tests on 28 metals, its plasma frequencies missed the measured ones by 13% in the median and were mostly too high, most of all in the magnets Fe and FeSn, at 1.7 and 2.6 times the measured."}, "notes": ["BoltzTraP2 interpolated the bands from 1527 irreducible k-points. The sums over the Fermi surface are at 300 K, without spin–orbit coupling. The plasma frequency is Drude's, unscreened. All electrons are taken to have one mean free path λ, which isn't calculated. Correlations that make electrons heavier are left out."], "structure": {"cell": {"a": 16.5, "b": 3.879, "c": 9.96, "beta": 106.24}, "sites": [["Sc", "2a", 0, 0, 0], ["Sc", "4i", 0.1486, 0, 0.6822], ["Pt", "2d", 0, 0.5, 0.5], ["Pt", "4i", 0.0377, 0, 0.3257], ["Pt", "4i", 0.2261, 0, 0.3808], ["Pt", "4i", 0.3223, 0, 0.0477], ["Pt", "4i", 0.3964, 0, 0.8248], ["Ge", "4i", 0.1956, 0, 0.1288], ["Ge", "4i", 0.361, 0, 0.5517], ["Ge", "4i", 0.4543, 0, 0.2197]], "relaxed_in": "r²SCAN", "starting_structure": "a guess, made by putting other elements into a known structure and scaling its cell"}, "values": {"plasma_frequency_eV": 2.64, "rms_fermi_velocity_1e5_m_per_s": 3.52, "resistivity_times_mean_free_path_1e-16_ohm_m2": 26.8, "lowest_plasma_frequency_eV": 1.73, "highest_plasma_frequency_eV": 3.2, "resistivity_times_mean_free_path_along_best_axis_1e-16_ohm_m2": 19.7, "resistivity_times_mean_free_path_along_worst_axis_1e-16_ohm_m2": 54.2}, "ground_state": {"method": "r²SCAN", "program": "dft", "energy_above_hull_meV_per_atom": 84, "magnetic_order": "none"}, "notes_on_the_results": {"notes": ["The plasma frequency is 3.20 eV along b, 2.76 at 2° from the normal to the bc plane and 1.73 at 2° from c, with a root mean square of 2.64. On their own k-mesh, these sums have 0.37 states per eV and atom at the Fermi level.", "The resistivity times λ is 19.7 × 10⁻¹⁶ Ω m² along b, 23.5 normal to the bc plane and 54.2 along c, with a harmonic mean of 26.8."]}, "run_times": {"this_property": ["r²SCAN single point with band energies, 8 runs (18 atoms, 160 k-points): from 31 s (bands at 82 k-points) to 94 s (bands at 764 k-points) on 16 vCPUs, summing to 9.5 min.", "BoltzTraP2, band interpolation and Boltzmann transport, 4 runs (18 atoms, 7 bands): from 4 s (82 irreducible k-points) to 15 s (1,527 irreducible k-points) on 4 vCPUs (AMD EPYC), summing to 27 s.", "Together these used 2.6 vCPU-hours."]}}